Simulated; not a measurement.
{"series": "Adsorption of the methylchlorosilanes on bare anatase TiO₂(101)", "what_changes": "the number of Cl", "about": "These values are gathered from the members' own records, and the series may have further members that aren't given here. A pair of members is compared in the methods that have both. The methods disagree on it if two put it in opposite orders, each by more than any stated margin, and it's otherwise too close to tell if one is within that margin. Signs are counted likewise. A percentage is null where the mean size is within the margin. Agreement between methods doesn't show that they're right.", "quantities": [{"quantity": "adsorption energy, in eV", "methods_and_checks": ["Plane-wave PAW DFT, with one adsorbate in a periodic slab's cell. A learned potential proposed the poses, r²SCAN+rVV10 relaxed the best, and the other functionals took its lowest structure, which they relaxed again on metals and left as it was elsewhere, so another form may be lower in them. Each value is for the lowest structure found in which the adsorbate stays whole, counted from the clean slab and the free adsorbate, and is negative for binding. A member that reacted in every start, or in effect in its lowest structure, is missing. Reactions weren't searched for and no barrier was calculated, so a member with no remark on a lower product may be only metastable too. Members can also differ in their cell, as each one's coverage shows, and unlike surfaces in their slab's thickness and in how fully they're ended."], "members": [{"member": "SiMe4", "note": "0.9 per nm²; H partly bonded to the surface's Ti at 2.57 Å; its class is unchecked against measurements", "r²SCAN+rVV10": -0.66, "rev-vdW-DF2": -0.51, "RPBE-D3": -0.68, "HSE06-D3": -0.78, "ωB97M-V": -0.69}, {"member": "SiMe3Cl", "note": "0.9 per nm²; Cl bonded to the surface's Ti at 2.78 Å; the search also met a lower product of a reaction, at -1.34 eV in r²SCAN+rVV10; its class is unchecked against measurements", "r²SCAN+rVV10": -0.75, "rev-vdW-DF2": -0.61, "RPBE-D3": -0.66, "HSE06-D3": -0.89, "ωB97M-V": -0.8}, {"member": "SiMe2Cl2", "note": "0.9 per nm²; Cl bonded to the surface's Ti at 2.92 Å; the search also met a lower product of a reaction, at -1.53 eV in r²SCAN+rVV10; its class is unchecked against measurements", "r²SCAN+rVV10": -0.85, "rev-vdW-DF2": -0.69, "RPBE-D3": -0.66, "HSE06-D3": -0.98, "ωB97M-V": -0.9}, {"member": "SiMeCl3", "note": "0.9 per nm²; Cl bonded to the surface's Ti at 2.96 Å; the search also met a lower product of a reaction, at -1.77 eV in r²SCAN+rVV10; its class is unchecked against measurements", "r²SCAN+rVV10": -0.81, "rev-vdW-DF2": -0.65, "RPBE-D3": -0.65, "HSE06-D3": -0.95, "ωB97M-V": -0.86}, {"member": "SiCl4", "note": "0.9 per nm²; Cl partly bonded to the surface's Ti at 3.03 Å; the search also met a lower product of a reaction, at -1.64 eV in r²SCAN+rVV10; its class is unchecked against measurements", "r²SCAN+rVV10": -0.66, "rev-vdW-DF2": -0.51, "RPBE-D3": -0.52, "HSE06-D3": -0.81, "ωB97M-V": -0.71}], "agreement": {"margin": 0.05, "all methods": {"on_each_member's_sign": {"agree": 5, "disagree": 0}, "on_each_pair's_order": {"agree": 3, "disagree": 0, "too_close_to_tell": 7}}, "rev-vdW-DF2 against r²SCAN+rVV10": {"on_each_member's_sign": {"agree": 5, "disagree": 0}, "on_each_pair's_order": {"agree": 7, "disagree": 0, "too_close_to_tell": 3}, "mean_difference": 0.152, "mean_absolute_difference_as_percent_of_the_mean_size": 20.4, "mean_absolute_difference_in_changes_between_members_as_percent_of_their_mean_size": 9.4}, "RPBE-D3 against r²SCAN+rVV10": {"on_each_member's_sign": {"agree": 5, "disagree": 0}, "on_each_pair's_order": {"agree": 3, "disagree": 0, "too_close_to_tell": 7}, "mean_difference": 0.112, "mean_absolute_difference_as_percent_of_the_mean_size": 16.1, "mean_absolute_difference_in_changes_between_members_as_percent_of_their_mean_size": 92.5}, "HSE06-D3 against r²SCAN+rVV10": {"on_each_member's_sign": {"agree": 5, "disagree": 0}, "on_each_pair's_order": {"agree": 8, "disagree": 0, "too_close_to_tell": 2}, "mean_difference": -0.136, "mean_absolute_difference_as_percent_of_the_mean_size": 18.2, "mean_absolute_difference_in_changes_between_members_as_percent_of_their_mean_size": 13.2}, "ωB97M-V against r²SCAN+rVV10": {"on_each_member's_sign": {"agree": 5, "disagree": 0}, "on_each_pair's_order": {"agree": 8, "disagree": 0, "too_close_to_tell": 2}, "mean_difference": -0.046, "mean_absolute_difference_as_percent_of_the_mean_size": 6.2, "mean_absolute_difference_in_changes_between_members_as_percent_of_their_mean_size": 7.5}}}]}